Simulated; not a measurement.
{"film": "amorphous InGaZnO₄", "defect": "one F in place of an O", "series": "F atoms in place of O in amorphous InGaZnO₄, from site to site", "method": "Plane-wave PAW DFT in our DFT code, at the one k-point (¼, ¼, ¼) and at the film's own fixed lattice. r²SCAN found the structures, with the middle of a smooth cutoff at 330 eV in the searches and then at 540 eV. HSE06, DD-PBE0 and HISS are single points at those structures, at 510 eV. DD-PBE0 has 1/ε∞ = 0.276 of exact exchange, by the film's calculated ε∞, and HISS is a double range-separated hybrid. An even number of electrons was relaxed without spin, and then tested for a lower magnetic state in r²SCAN, but not in the hybrids. \"HSE06, relaxed\" is no single point, but has each structure converged again in HSE06. At each charge DFT relaxed starting structures about the site. Where a first round of those gave a form of the wanted sort, with an even number of electrons, a learned potential proposed more. The lowest form of that sort was taken, which needn't be the lowest in the cell. Where hops were searched, it then settled, step by step, into any lower minimum that it reaches with its charge kept, either over less than 0.2 eV or, if that minimum is no hop away, by a way no higher than its lowest hop. The film wasn't annealed about it. At +1 it's the ion F⁻ at the chosen O's site, or within 2.5 Å of it. At −1, r²SCAN searched for a form that traps two further electrons on metals, of which one lies within 4.2 Å of that site or of the ion. Where there is none, or the level (+1/−1) lies over the conduction edge, it's a shallow donor as far as this search shows, and any such trap is at most metastable. Its starts had the ion at or beside its site, so that form and level are for an ion that has had no time to diffuse away. Parting into a neutral vacancy and a distant ion is often lower, and is estimated apart, where both were calculated. That adds the vacancy's formation energy to that of the added ion that is its cell's lowest in r²SCAN, with no interaction or barrier. Charge 0 wasn't searched, since all three traps of one electron that we tested gave it to the band in a larger cell. A hop moves the defect by over 1.5 Å, or changes which anions are bonded to each other. It keeps its charge all the way, and in r²SCAN has a barrier back of at least 0.15 eV. Ways on which the charge leaves for a band weren't aimed at, and don't count. A move of under 2.5 Å counts only if the ion both loses a metal and gains one. Changing places with an O was hardly searched. A hop may only cross the void that it's in, and leaving that can take several times as much, so the lowest doesn't show how mobile it is. Its hops were aimed at places between the film's atoms. Most leave its own site vacant, though an O may move in. Those by way of a second vacancy, which may be far lower, weren't searched. A hop's barrier is r²SCAN's highest saddle over the start, with no zero-point energy or correction for images. Where it has several, those within 0.1 eV of that one were tested too, and some lower ones, as where its prefactor is large. Its rate adds the waiting time over any of them that lengthens the wait by a quarter or more in some method. An untested one may still be the slowest. A rate is along that one way, and counts no time in any minimum but the start. A hop's end may fall further. A single hop may be undone, so these aren't the activation energies of diffusion. Climbing-image nudged elastic bands (NEBs) ran towards the likeliest neighbouring minima. A saddle was sought at each hump, and any that converged was relaxed down both sides, until saddles, or NEBs with no hump, joined the two ends, or a few rounds had run. The lowest hops found are given, with each sort of end in turn. Rates are from harmonic transition-state theory with quantum modes and no thermal expansion, times Skodje and Truhlar's tunnelling factor for a parabolic barrier. A prefactor is one saddle's rate divided by exp(−barrier/kT), so it includes the zero-point energy, which the barrier leaves out. Every method's rate has r²SCAN's prefactor, in which any other mode within 15 cm⁻¹ of zero counts as 15. The modes are the whole cell's, at the lower cutoff. Structures and charges are r²SCAN's. A way that was still unjoined after a few rounds of NEBs was dropped, unless those put it under every joined hop, in which case more were run. In, Ga and Zn count as bonded to O, F or N within 2.65, 2.35 and 2.5 Å, and to Cl within 0.35 more. Two anions are bonded within 2.1 Å, or 2.3 with Cl. A metal's count of O leaves out an added O₂. Its bond to O is broken or made if it passes that length by 0.15 Å on both sides.", "film's_making": "The film is modelled by 8 cubic, periodic and stoichiometric cells of 168 atoms, with no surface and no hydrogen of their own. A learned potential cooled each from a melt, at 10 K/ps from 1,900 to 700 K, at no pressure. r²SCAN relaxed the cells to zero pressure, though a cube keeps a shear stress of about 1 GPa, and aged them: it put a vacancy (neutral, and +2) or a proton at each O, or a hydride beside each metal atom, relaxed, undid that and relaxed again, and kept any form that was over 0.04 eV lower with no O–O or metal–metal bond. A wider search can still find lower ones. A sputtered or ALD film isn't made so, and its structure may differ.", "known_errors": "At 14 sites of seven such defects in two compositions, r²SCAN's search was repeated with about twice the starts and paths. Two, of F and Cl in an O's place, found lower starts and hadn't ended. Of the others' 14 lowest barriers, eight stayed within 0.05 eV, and six fell, by 3 to 23%, so a lower hop is often missed. Converged again in cells four times as large, in r²SCAN at the lower cutoff, 13 barriers moved by 0.06 eV (root mean square; 4% of their mean), and one of them by about 20%. Another, which moves 26 atoms, didn't converge there. At the same structures, 94 r²SCAN barriers, none of them O₂'s, differed in VASP by 0.05 eV (root mean square; 4% of their mean), and the oxide ion's by 9%. Against the RPA at the same structures, 131 barriers of F, Cl, N₂ and the oxide ion differed by 8% in r²SCAN, 4% in HSE06, 5% in DD-PBE0 and 14% in HISS (root mean squares, over their mean of 1.3 eV). These defects' prefactors weren't tested, and nor was the harmonic approximation.", "lab_check": "We know of no measured barrier or rate that is surely this defect's, so these values are unchecked.", "cell": {"atoms": "In24 Ga24 Zn24 O96", "side_Å": 12.75, "film's_density_g/cm³": 5.84}, "site": "cell 6, site 166 (InGaZn2), an O that was chosen at random, apart from its cell's others", "charges": [{"charge": "+1", "start": {"it_is": "a fluoride ion", "its_anions": [{"atom": "F", "its_metals_(and_how_many_O_each_has)": "Ga at 2.11 Å (4 O), Zn at 2.19 Å (3 O), In at 2.22 Å (5 O), Zn at 2.36 Å (4 O)", "Bader_charge_e": -0.81}]}, "search": "18 relaxations at neighbouring places, 13 NEBs and 14 saddles, some of which may be the same", "hops": [{"hop": "F changes places with an O", "its_move_Å": 3.13, "its_metals": {"kept": "In", "lost": "GaZn2", "gained": "Zn2"}, "from_its_site_at_the_start_and_the_end_Å": [0.2, 3.1], "an_O_ends_within_1_Å_of_where_it_was": true, "saddles_on_the_way": 1, "film's_change": {"furthest_move": "F by 3.13 Å", "move_over_0.5_Å": "1 F and 1 O", "bonds_broken": "1 Zn–O", "bonds_made": "1 Zn–O"}, "saddle": {"its_unstable_mode_moves_most": "F", "its_anions": [{"atom": "F", "its_metals_(and_how_many_O_each_has)": "Ga at 1.89 Å (4 O), In at 2.23 Å (5 O)", "Bader_charge_e": -0.79}], "atoms_within_3.5_Å_of_the_moving_F_xyz": "F 0.00 0.00 0.00; Ga -0.92 1.61 -0.35; In 0.39 -0.82 -2.03; O 1.12 -2.09 -0.39; O -0.53 1.08 -2.13; O 0.26 2.13 1.23; O -0.61 -0.82 2.33; Ga 0.26 0.79 2.58; O -2.49 1.17 0.57; Zn 0.10 -2.68 1.38; O 2.96 0.21 0.79; Ga 2.60 -1.66 0.60; Zn 2.19 2.15 0.75; Zn -2.52 -0.02 2.17; O -2.73 -1.72 -1.22", "imaginary_wavenumber_cm⁻¹": 90}, "end": {"it_is": "a fluoride ion", "its_anions": [{"atom": "F", "its_metals_(and_how_many_O_each_has)": "Zn at 1.96 Å (3 O), Zn at 2.26 Å (4 O), In at 2.31 Å (5 O)", "Bader_charge_e": -0.8}]}, "end_over_the_start_eV": {"r²SCAN": -0.22, "HSE06": -0.22, "DD-PBE0": -0.22, "HISS": -0.23, "HSE06, relaxed": -0.22}, "barrier_eV": {"r²SCAN": 1.39, "HSE06": 1.43, "DD-PBE0": 1.44, "HISS": 1.52, "HSE06, relaxed": 1.43}, "barrier's_range_across_methods": {"eV": 0.13, "percent_of_their_mean": 9}, "zero-point_change_eV": 0.0, "rates": {"100 °C": {"prefactor_THz": 7.9, "log10_of_the_rate_per_second": {"r²SCAN": -5.9, "HSE06": -6.4, "DD-PBE0": -6.6, "HISS": -7.6, "HSE06, relaxed": -6.4}, "range_in_decades": 1.7}, "250 °C": {"prefactor_THz": 8.4, "log10_of_the_rate_per_second": {"r²SCAN": -0.5, "HSE06": -0.8, "DD-PBE0": -1.0, "HISS": -1.7, "HSE06, relaxed": -0.8}, "range_in_decades": 1.2}, "400 °C": {"prefactor_THz": 8.7, "log10_of_the_rate_per_second": {"r²SCAN": 2.5, "HSE06": 2.2, "DD-PBE0": 2.1, "HISS": 1.6, "HSE06, relaxed": 2.3}, "range_in_decades": 0.9}}}], "barriers_of_the_other_hops_that_were_found,_in_r²SCAN_at_the_lower_cutoff_eV": [1.4, 1.54, 2.04, 2.52, 2.71], "notes": ["r²SCAN's search also met a minimum 0.22 eV under the start, with the defect 3.1 Å away and 2 of the atoms moved by over 0.5 Å."]}], "note_on_the_runs": "A run of rough relaxations has up to four, with the time of all and the steps of the longest.", "run_times": ["rough r²SCAN relaxations of a search, in our DFT code, 5 runs (168 atoms): 324 to 1,930 s each on 4 vCPUs (AMD EPYC, Intel Xeon).", "rough r²SCAN bands, with their saddles and descents, in our DFT code, 13 runs (168 atoms): 844 to 7,517 s each on 4 vCPUs (AMD EPYC, Intel Xeon).", "r²SCAN saddle search and single point, in our DFT code (168 atoms): 305 s on 8 vCPUs (Intel Xeon).", "single points in HSE06, DD-PBE0, HISS, with the search for lower states, in our DFT code, 2 runs (168 atoms): 44 to 51 s each on one H100.", "HSE06 saddle search and single point, in our DFT code (168 atoms): 35 s on one H100.", "r²SCAN relaxation and single point, in our DFT code (168 atoms): 540 s on 8 vCPUs (Intel Xeon).", "HSE06 relaxation and single point, in our DFT code (168 atoms): 40 s on one H100.", "the whole cell's rough r²SCAN force constants, by finite differences, in our DFT code, 2 runs (168 atoms): 206 to 233 s each on one H100."]}